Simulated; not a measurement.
{"material": "I4₁/amd HfSiO₄(101) on I-42m Cu₂WS₄(001)", "family": "junctions of semiconductors and insulators", "design": {"substrate": "Cu2WS4", "film": "HfSiO4", "fit": 1}, "method": "One abrupt interface between two stoichiometric slabs in vacuum, at 0 K, with the film strained to the substrate. Indices are on the axes of each space group's standard setting. Each crystal was relaxed beforehand in r²SCAN+rVV10 in VASP. The learned potential PET-MAD ranked its faces and endings, and with D3 chose the arrangement, and but for magnetic metals and some other magnets set the film's thinning and inner displacements and each slab's far face, which DFT holds as they are. r²SCAN+rVV10 in our DFT code (PAW, 480 eV, dipole correction) relaxed up to 6 Å on each side of the interface, and the same atoms of each slab alone, for up to three pairs of endings. The values are those of the pair with the highest work of separation less the cost of its two cuts, which is the potential's less what the bare slabs gain in DFT. Band edges are those of the unstrained bulk crystals in HSE06, plus any spin–orbit shift from r²SCAN in VASP, lined up by the atoms' potentials in each slab's middle, and followed to the interface along any field there.", "check_against_measurements": {"summary": "The valence offsets were compared with published measurements on 103 pairs, whatever face was measured, and the conduction offsets on 40, many of them derived from measured gaps. They were 0.91 and 0.93 eV off (root mean square). Half of the valence offsets were within 0.38 eV, but 19 missed by over 1 eV, and the worst by 3.9 eV. Sorted afterwards, those with a face that is said to be made neutral by a partly filled plane, or with a warning of a field, did no better than predicting no change, and those with a gap of over 6 eV were about 1.2 eV off. The work and the dipole are unchecked. About a fifth of the library was added after this comparison: most of its magnets, ordered alloys and semimetals, every crystal of over 24 atoms, and those with Pr, Nd or a noble gas.", "properties": {"valence offset": {"bar": "missed, with a mean error in a change of 0.92 eV, against a bar of 0.35 and 1.76 for predicting no change", "least_change_taken_as_resolved": "0.95 eV"}, "conduction offset": {"bar": "missed, with a mean error in a change of 0.70 eV, against a bar of 0.35 and 1.42 for predicting no change", "least_change_taken_as_resolved": "0.95 eV"}}}, "known_limit": "Our DFT code often warns that a k-mesh, which is shifted off Γ, lacks the crystal's symmetry. For 107 bulk crystals with that warning, the HSE06 gaps were within 0.1 eV of VASP's. Its effect on the slabs is untested.", "warnings": ["Nothing tests how far the two crystals would react in time, or whether this interface could be grown. Other faces, endings or oxygen contents can give very different values."], "substrate": {"formula": "Cu2WS4", "space_group": "I-42m", "lattice_lengths_A": [5.397, 5.397, 10.104], "face": "(001)", "cells_in_the_ending": 1, "outer_planes_before_relaxing": "S₂, Cu₂W at 1.3 Å, S₂ at 2.6 Å", "on_the_relaxed_bare_face": "each element's outermost atom lies at a depth of 0.0 Å for S, 1.3 Å for W and 1.3 Å for Cu", "hse06_gap_eV": 2.3, "r2scan_rvv10_gap_without_spin_orbit_coupling_eV": 1.61, "spin_orbit_coupling_included": true, "bare_ionisation_energy_eV": 6.32, "bare_electron_affinity_eV": 4.02}, "film": {"formula": "HfSiO4", "space_group": "I4_1/amd", "lattice_lengths_A": [6.557, 6.557, 5.963], "face": "(101)", "cells_in_the_ending": 1, "outer_planes_before_relaxing": "Hf, O₃ at 0.4 Å, SiO at 1.1 Å, SiO at 2.2 Å", "on_the_relaxed_bare_face": "each element's outermost atom lies at a depth of 0.0 Å for O, 0.2 Å for Hf and 0.8 Å for Si", "note": "The lattice lengths are the unstrained crystal's, and the bare levels the strained film's.", "hse06_gap_eV": 7.29, "r2scan_rvv10_gap_without_spin_orbit_coupling_eV": 6.06, "spin_orbit_coupling_included": true, "bare_ionisation_energy_eV": 7.36, "bare_electron_affinity_eV": 0.07}, "fit": "3 cells of HfSiO₄(101) on 3 of Cu₂WS₄(001), with [1-1-1] along [100], in 87.4 Å² and 264 atoms; the film is strained by +3.2% and −2.9% in the plane and −0.2% along its normal", "values": {"valence_offset_eV": -0.66, "conduction_offset_eV": 4.32, "work_of_separation_J_per_m2": 0.43, "shortest_distance_across_A": 2.84, "interface_dipole_eV": 0.37, "alignment": "straddling (type I), with the lower conduction edge in Cu₂WS₄ and the higher valence edge in Cu₂WS₄"}, "standard_errors": {}, "definitions": {"valence_offset_eV": "The film's valence edge less the substrate's.", "conduction_offset_eV": "The film's conduction edge less the substrate's.", "work_of_separation_J_per_m2": "The energy to part the interface into two relaxed slabs, with the film still strained.", "shortest_distance_across_A": "The shortest distance between an atom of the substrate and one of the film.", "interface_dipole_eV": "How far joining raises the film's levels against the substrate's, from where a common vacuum level puts them."}, "search": ["the learned potential PET-MAD, with D3's dispersion, relaxed 32 placings, and has a work of separation of 0.48 J/m² for this one", "Cu₂WS₄ ends, before relaxing and in one cell of its face, in S₂, Cu₂W at 1.3 Å, S₂ at 2.6 Å", "HfSiO₄ ends, before relaxing and in one cell of its face, in Hf, O₃ at 0.4 Å, SiO at 1.1 Å, SiO at 2.2 Å"], "other_endings": [], "bonding": "shortest distance across 2.84 Å (Hf–S, the film's atom first); contacts within 1.17 times their covalent radii and 0.7 Å of both atoms' shortest: Hf–S 2.3 per nm² at 2.84–2.90 Å", "structure": {"cell_A": [[5.397, 0.0, 0.0], [0.0, 16.192, 0.0], [0.0, 0.0, 56.0]], "symbols": "S S Cu Cu W S S S S Cu Cu W S S S S Cu Cu W S S S S Cu Cu W S S S S Cu Cu W S S S S Cu Cu W S S S S Cu Cu W S S S S Cu Cu W S S S S Cu Cu W S S S S Cu Cu W S S S S Cu Cu W S S S S Cu Cu W S S Hf O O O O Si Si O O O O Hf Hf O O O O Si Si O O O O Hf Hf O O O O Si Si O O O O Hf Hf O O O O Si Si O O O O Hf Hf O O O O Si Si O O O O Hf Hf O O O O Si Si O O O O Hf Hf O O O O Si Si O O O O Hf Hf O O O O Si Si O O O O Hf Hf O O O O Si Si O O O O Hf Hf O O O O Si Si O O O O Hf Hf O O O O Si Si O O O O Hf Hf O O O O Si Si O O O O Hf Hf O O O O Si Si O O O O Hf Hf O O O O Si Si O O O O Hf Hf O O O O Si Si O O O O Hf", "substrate_atoms": 84, "positions_from_the_learned_potential_A": [[3.99, 3.99, 7.51], [1.41, 1.41, 7.51], [0.0, 2.69, 8.82], [2.7, 0.0, 8.81], [2.7, 2.7, 8.8], [1.41, 3.98, 10.1], [3.98, 1.41, 10.1], [1.29, 1.29, 12.63], [4.11, 4.11, 12.63], [2.7, 0.0, 13.92], [0.0, 2.7, 13.92], [0.0, 0.0, 13.92], [4.11, 1.29, 15.21], [1.29, 4.11, 15.21], [3.99, 3.99, 17.68], [1.41, 1.41, 17.68], [0.0, 2.7, 18.97], [2.7, 0.0, 18.97], [2.7, 2.7, 18.97], [1.41, 3.99, 20.26], [3.99, 1.41, 20.26], [1.24, 1.27, 22.63], [4.2, 4.23, 22.74], [2.66, 16.18, 23.91], [0.02, 2.69, 23.94], [5.36, 16.19, 23.93], [4.02, 1.33, 25.19], [1.38, 3.95, 25.28], [3.99, 9.38, 7.51], [1.41, 6.81, 7.51], [0.0, 8.09, 8.82], [2.7, 5.4, 8.81], [2.7, 8.1, 8.8], [1.41, 9.38, 10.1], [3.98, 6.81, 10.1], [1.29, 6.69, 12.63], [4.11, 9.51, 12.63], [2.7, 5.4, 13.92], [0.0, 8.1, 13.92], [0.0, 5.4, 13.92], [4.11, 6.69, 15.21], [1.29, 9.51, 15.21], [3.99, 9.38, 17.68], [1.41, 6.81, 17.68], [0.0, 8.1, 18.97], [2.7, 5.4, 18.97], [2.7, 8.1, 18.97], [1.41, 9.38, 20.26], [3.99, 6.81, 20.26], [1.43, 6.79, 22.99], [4.08, 9.39, 22.99], [2.83, 5.36, 24.19], [0.07, 8.1, 24.34], [0.14, 5.37, 24.12], [4.27, 6.56, 25.58], [1.25, 9.66, 25.57], [3.99, 14.78, 7.51], [1.41, 12.2, 7.51], [0.0, 13.49, 8.82], [2.7, 10.8, 8.81], [2.7, 13.49, 8.8], [1.41, 14.78, 10.1], [3.98, 12.2, 10.1], [1.29, 12.08, 12.63], [4.11, 14.9, 12.63], [2.7, 10.79, 13.92], [0.0, 13.49, 13.92], [0.0, 10.79, 13.92], [4.11, 12.08, 15.21], [1.29, 14.9, 15.21], [3.99, 14.78, 17.68], [1.41, 12.21, 17.68], [0.0, 13.49, 18.97], [2.7, 10.79, 18.97], [2.7, 13.49, 18.97], [1.41, 14.78, 20.26], [3.99, 12.21, 20.26], [1.22, 11.99, 22.77], [4.08, 14.89, 22.66], [2.64, 10.78, 24.14], [5.35, 13.5, 23.97], [5.33, 10.81, 24.16], [4.02, 12.2, 25.33], [1.25, 14.93, 25.21], [1.33, 15.1, 48.27], [0.01, 0.38, 48.49], [2.19, 13.32, 48.44], [5.05, 13.95, 48.0], [2.86, 0.13, 47.63], [2.41, 11.91, 47.71], [5.13, 13.98, 46.42], [1.07, 14.97, 46.26], [2.55, 12.02, 46.04], [3.87, 14.57, 45.62], [5.24, 12.59, 45.61], [2.59, 16.16, 45.31], [3.51, 12.82, 44.26], [2.17, 14.36, 43.9], [0.83, 0.17, 43.92], [3.54, 0.72, 43.64], [4.95, 13.99, 43.14], [0.88, 14.94, 43.13], [3.71, 0.82, 42.04], [3.23, 12.57, 42.02], [1.05, 15.04, 41.52], [0.62, 12.18, 41.24], [3.79, 15.61, 41.21], [4.67, 13.71, 40.93], [2.06, 15.8, 39.84], [4.3, 11.93, 39.53], [2.94, 13.9, 39.55], [0.28, 14.47, 39.24], [3.5, 0.76, 38.74], [3.02, 12.5, 38.73], [0.45, 14.57, 37.64], [1.77, 15.52, 37.62], [3.19, 12.6, 37.12], [4.56, 15.14, 36.84], [0.53, 13.17, 36.81], [3.21, 0.47, 36.53], [4.2, 13.36, 35.44], [2.84, 14.89, 35.12], [1.48, 0.66, 35.15], [2.42, 12.03, 34.84], [0.24, 14.51, 34.34], [1.56, 15.45, 34.33], [2.59, 12.13, 33.23], [3.91, 13.08, 33.22], [1.7, 15.57, 32.72], [1.3, 12.72, 32.47], [4.43, 16.11, 32.45], [5.36, 14.26, 32.1], [2.69, 0.14, 31.03], [4.99, 12.51, 30.75], [3.62, 14.49, 30.74], [0.94, 15.06, 30.35], [2.39, 12.11, 30.09], [3.72, 13.09, 29.94], [1.06, 15.16, 28.69], [2.41, 16.15, 28.73], [3.8, 13.11, 28.36], [5.23, 15.86, 27.95], [1.26, 13.74, 27.97], [2.14, 11.95, 28.05], [3.13, 4.31, 48.27], [1.81, 5.78, 48.49], [3.99, 2.53, 48.44], [1.45, 3.15, 48.0], [4.66, 5.53, 47.63], [4.21, 1.11, 47.71], [1.54, 3.19, 46.42], [2.87, 4.17, 46.26], [4.35, 1.22, 46.04], [0.27, 3.78, 45.62], [1.65, 1.79, 45.61], [4.39, 5.36, 45.31], [5.31, 2.03, 44.26], [3.96, 3.56, 43.9], [2.63, 5.57, 43.92], [5.34, 6.12, 43.64], [1.36, 3.2, 43.14], [2.68, 4.15, 43.13], [0.11, 6.22, 42.04], [5.03, 1.77, 42.02], [2.85, 4.25, 41.52], [2.42, 1.39, 41.24], [0.19, 4.82, 41.21], [1.07, 2.92, 40.93], [3.86, 5.01, 39.84], [0.7, 1.14, 39.53], [4.74, 3.11, 39.55], [2.08, 3.68, 39.24], [5.29, 6.15, 38.74], [4.82, 1.7, 38.73], [2.25, 3.78, 37.64], [3.57, 4.73, 37.62], [4.99, 1.8, 37.12], [0.96, 4.34, 36.84], [2.33, 2.38, 36.81], [5.01, 5.87, 36.53], [0.6, 2.57, 35.44], [4.64, 4.09, 35.12], [3.28, 6.06, 35.15], [4.22, 1.23, 34.84], [2.04, 3.71, 34.34], [3.36, 4.66, 34.33], [4.39, 1.33, 33.23], [0.31, 2.29, 33.22], [3.5, 4.77, 32.72], [3.1, 1.92, 32.47], [0.83, 5.31, 32.45], [1.75, 3.46, 32.09], [4.48, 5.53, 31.04], [1.38, 1.71, 30.74], [0.01, 3.69, 30.75], [2.71, 4.26, 30.37], [4.18, 1.31, 30.08], [0.11, 2.29, 29.93], [2.85, 4.37, 28.71], [4.2, 5.35, 28.79], [0.2, 2.32, 28.35], [1.64, 5.1, 27.94], [3.05, 2.96, 27.97], [3.93, 1.17, 28.01], [4.93, 9.71, 48.27], [3.61, 11.18, 48.49], [0.39, 7.92, 48.44], [3.25, 8.55, 48.0], [1.06, 10.93, 47.63], [0.61, 6.51, 47.71], [3.33, 8.58, 46.42], [4.67, 9.57, 46.26], [0.75, 6.62, 46.04], [2.07, 9.17, 45.62], [3.45, 7.19, 45.61], [0.79, 10.76, 45.31], [1.71, 7.42, 44.26], [0.37, 8.96, 43.9], [4.43, 10.96, 43.92], [1.74, 11.52, 43.64], [3.15, 8.6, 43.14], [4.47, 9.54, 43.13], [1.91, 11.62, 42.04], [1.43, 7.17, 42.02], [4.65, 9.64, 41.52], [4.22, 6.79, 41.24], [1.99, 10.22, 41.21], [2.87, 8.32, 40.93], [0.26, 10.41, 39.84], [2.5, 6.53, 39.53], [1.14, 8.5, 39.55], [3.88, 9.07, 39.24], [1.7, 11.55, 38.74], [1.22, 7.1, 38.73], [4.05, 9.18, 37.64], [5.37, 10.13, 37.62], [1.39, 7.2, 37.12], [2.76, 9.74, 36.84], [4.13, 7.77, 36.81], [1.41, 11.27, 36.53], [2.4, 7.96, 35.44], [1.04, 9.49, 35.12], [5.08, 11.46, 35.15], [0.62, 6.63, 34.84], [3.84, 9.11, 34.34], [5.16, 10.06, 34.33], [0.79, 6.73, 33.23], [2.11, 7.68, 33.22], [5.3, 10.17, 32.72], [4.9, 7.32, 32.47], [2.63, 10.71, 32.45], [3.55, 8.85, 32.1], [0.88, 10.93, 31.05], [3.19, 7.12, 30.73], [1.82, 9.09, 30.73], [4.52, 9.68, 30.38], [0.58, 6.71, 30.09], [1.91, 7.69, 29.92], [4.66, 9.78, 28.72], [0.6, 10.77, 28.78], [1.99, 7.71, 28.33], [3.44, 10.46, 27.95], [4.86, 8.36, 28.02], [0.29, 6.56, 28.04]], "relaxed_positions_A": [[3.99, 3.99, 7.51], [1.41, 1.41, 7.51], [0.0, 2.69, 8.82], [2.7, 0.0, 8.81], [2.7, 2.7, 8.8], [1.41, 3.98, 10.1], [3.98, 1.41, 10.1], [1.29, 1.29, 12.63], [4.11, 4.11, 12.63], [2.7, 0.0, 13.92], [0.0, 2.7, 13.92], [0.0, 0.0, 13.92], [4.11, 1.29, 15.21], [1.29, 4.11, 15.21], [3.99, 3.99, 17.68], [1.41, 1.41, 17.68], [0.0, 2.7, 18.97], [2.7, 0.0, 18.97], [2.7, 2.7, 18.97], [1.41, 3.99, 20.26], [3.99, 1.41, 20.26], [1.25, 1.29, 22.63], [4.17, 4.23, 22.74], [2.66, 16.19, 23.92], [0.02, 2.71, 23.93], [5.36, 16.2, 23.93], [4.03, 1.34, 25.19], [1.35, 3.99, 25.3], [3.99, 9.38, 7.51], [1.41, 6.81, 7.51], [0.0, 8.09, 8.82], [2.7, 5.4, 8.81], [2.7, 8.1, 8.8], [1.41, 9.38, 10.1], [3.98, 6.81, 10.1], [1.29, 6.69, 12.63], [4.11, 9.51, 12.63], [2.7, 5.4, 13.92], [0.0, 8.1, 13.92], [0.0, 5.4, 13.92], [4.11, 6.69, 15.21], [1.29, 9.51, 15.21], [3.99, 9.38, 17.68], [1.41, 6.81, 17.68], [0.0, 8.1, 18.97], [2.7, 5.4, 18.97], [2.7, 8.1, 18.97], [1.41, 9.38, 20.26], [3.99, 6.81, 20.26], [1.4, 6.79, 22.96], [4.1, 9.43, 22.98], [2.79, 5.37, 24.17], [0.06, 8.1, 24.33], [0.1, 5.39, 24.12], [4.22, 6.58, 25.55], [1.27, 9.64, 25.56], [3.99, 14.78, 7.51], [1.41, 12.2, 7.51], [0.0, 13.49, 8.82], [2.7, 10.8, 8.81], [2.7, 13.49, 8.8], [1.41, 14.78, 10.1], [3.98, 12.2, 10.1], [1.29, 12.08, 12.63], [4.11, 14.9, 12.63], [2.7, 10.79, 13.92], [0.0, 13.49, 13.92], [0.0, 10.79, 13.92], [4.11, 12.08, 15.21], [1.29, 14.9, 15.21], [3.99, 14.78, 17.68], [1.41, 12.21, 17.68], [0.0, 13.49, 18.97], [2.7, 10.79, 18.97], [2.7, 13.49, 18.97], [1.41, 14.78, 20.26], [3.99, 12.21, 20.26], [1.26, 12.02, 22.78], [4.07, 14.89, 22.66], [2.67, 10.81, 24.16], [5.36, 13.51, 23.97], [5.37, 10.82, 24.17], [4.08, 12.2, 25.35], [1.24, 14.96, 25.23], [1.33, 15.1, 48.26], [0.02, 0.38, 48.48], [2.2, 13.31, 48.43], [5.05, 13.94, 47.99], [2.86, 0.12, 47.62], [2.42, 11.9, 47.7], [5.14, 13.97, 46.41], [1.08, 14.96, 46.25], [2.55, 12.01, 46.03], [3.88, 14.56, 45.61], [5.25, 12.58, 45.6], [2.6, 16.15, 45.31], [3.51, 12.81, 44.25], [2.17, 14.35, 43.89], [0.83, 0.16, 43.91], [3.54, 0.71, 43.64], [4.96, 13.99, 43.13], [0.88, 14.94, 43.12], [3.72, 0.82, 42.03], [3.23, 12.56, 42.02], [1.05, 15.04, 41.52], [0.63, 12.18, 41.24], [3.79, 15.61, 41.2], [4.67, 13.71, 40.92], [2.07, 15.8, 39.83], [4.31, 11.92, 39.52], [2.95, 13.89, 39.55], [0.29, 14.46, 39.23], [3.5, 0.75, 38.73], [3.02, 12.49, 38.72], [0.46, 14.57, 37.63], [1.78, 15.52, 37.61], [3.19, 12.59, 37.11], [4.57, 15.13, 36.83], [0.53, 13.16, 36.8], [3.21, 0.47, 36.52], [4.21, 13.35, 35.43], [2.85, 14.88, 35.12], [1.49, 0.66, 35.14], [2.43, 12.02, 34.83], [0.24, 14.5, 34.33], [1.56, 15.45, 34.32], [2.6, 12.12, 33.23], [3.92, 13.07, 33.21], [1.7, 15.56, 32.7], [1.31, 12.72, 32.45], [4.43, 16.1, 32.43], [5.35, 14.24, 32.1], [2.69, 0.13, 31.04], [4.98, 12.49, 30.74], [3.62, 14.48, 30.74], [0.93, 15.03, 30.32], [2.38, 12.09, 30.08], [3.72, 13.08, 29.94], [1.06, 15.15, 28.67], [2.4, 16.14, 28.7], [3.8, 13.11, 28.36], [5.24, 15.86, 27.9], [1.27, 13.74, 27.91], [2.13, 11.94, 28.07], [3.13, 4.3, 48.26], [1.82, 5.77, 48.48], [3.99, 2.52, 48.43], [1.46, 3.15, 47.99], [4.66, 5.52, 47.62], [4.22, 1.11, 47.7], [1.54, 3.18, 46.41], [2.88, 4.17, 46.25], [4.35, 1.22, 46.03], [0.28, 3.77, 45.61], [1.65, 1.79, 45.6], [4.4, 5.35, 45.31], [5.31, 2.02, 44.25], [3.97, 3.55, 43.89], [2.63, 5.56, 43.91], [5.34, 6.11, 43.64], [1.36, 3.19, 43.13], [2.68, 4.14, 43.12], [0.12, 6.21, 42.03], [5.03, 1.77, 42.02], [2.85, 4.24, 41.52], [2.43, 1.38, 41.24], [0.19, 4.81, 41.2], [1.07, 2.91, 40.92], [3.87, 5.0, 39.83], [0.71, 1.13, 39.52], [4.75, 3.1, 39.55], [2.09, 3.67, 39.23], [5.3, 6.15, 38.73], [4.82, 1.7, 38.72], [2.26, 3.77, 37.63], [3.57, 4.72, 37.61], [4.99, 1.8, 37.11], [0.97, 4.34, 36.83], [2.33, 2.37, 36.8], [5.01, 5.87, 36.52], [0.61, 2.56, 35.43], [4.65, 4.08, 35.12], [3.29, 6.05, 35.14], [4.23, 1.23, 34.83], [2.04, 3.7, 34.33], [3.36, 4.65, 34.32], [4.4, 1.33, 33.23], [0.32, 2.28, 33.21], [3.5, 4.77, 32.7], [3.11, 1.92, 32.45], [0.83, 5.3, 32.43], [1.75, 3.44, 32.1], [4.48, 5.52, 31.05], [1.38, 1.69, 30.73], [0.01, 3.67, 30.74], [2.71, 4.24, 30.33], [4.18, 1.29, 30.07], [0.12, 2.28, 29.92], [2.86, 4.36, 28.68], [4.21, 5.33, 28.76], [0.2, 2.32, 28.34], [1.66, 5.1, 27.9], [3.06, 2.96, 27.91], [3.93, 1.16, 28.02], [4.93, 9.7, 48.26], [3.62, 11.17, 48.48], [0.4, 7.92, 48.43], [3.26, 8.54, 47.99], [1.06, 10.92, 47.62], [0.62, 6.5, 47.7], [3.34, 8.58, 46.41], [4.68, 9.57, 46.25], [0.75, 6.61, 46.03], [2.08, 9.17, 45.61], [3.45, 7.18, 45.6], [0.8, 10.75, 45.31], [1.71, 7.42, 44.25], [0.37, 8.95, 43.89], [4.43, 10.96, 43.91], [1.75, 11.51, 43.64], [3.16, 8.59, 43.13], [4.48, 9.54, 43.12], [1.92, 11.61, 42.03], [1.43, 7.16, 42.02], [4.65, 9.64, 41.52], [4.23, 6.78, 41.24], [1.99, 10.21, 41.2], [2.87, 8.31, 40.92], [0.27, 10.4, 39.83], [2.51, 6.53, 39.52], [1.15, 8.5, 39.55], [3.89, 9.07, 39.23], [1.7, 11.54, 38.73], [1.22, 7.1, 38.72], [4.06, 9.17, 37.63], [5.37, 10.12, 37.61], [1.4, 7.19, 37.11], [2.77, 9.73, 36.83], [4.13, 7.77, 36.8], [1.41, 11.26, 36.52], [2.41, 7.96, 35.43], [1.05, 9.48, 35.12], [5.09, 11.45, 35.14], [0.63, 6.62, 34.83], [3.84, 9.1, 34.33], [5.16, 10.05, 34.32], [0.8, 6.73, 33.23], [2.12, 7.68, 33.21], [5.3, 10.16, 32.71], [4.91, 7.32, 32.45], [2.63, 10.7, 32.44], [3.55, 8.84, 32.1], [0.88, 10.92, 31.06], [3.18, 7.1, 30.73], [1.81, 9.08, 30.73], [4.51, 9.66, 30.35], [0.59, 6.69, 30.08], [1.92, 7.68, 29.92], [4.65, 9.77, 28.7], [0.6, 10.76, 28.75], [1.99, 7.71, 28.33], [3.44, 10.47, 27.9], [4.87, 8.36, 27.97], [0.3, 6.56, 28.05]], "largest_force_eV_per_A": 0.058}, "run_times": ["structure search with the learned potential PET-MAD and D3 (264 atoms): 807 s on 16 vCPUs (AMD EPYC).", "r²SCAN+rVV10 potentials and edges of a bulk crystal in our DFT code, 2 runs (7 to 12 atoms): 7 to 9 s each on 16 vCPUs (AMD EPYC).", "HSE06 band edges of a bulk crystal in our DFT code, 2 runs (7 to 12 atoms): 12 to 29 s each on 16 vCPUs (AMD EPYC, Intel Xeon).", "r²SCAN+rVV10 relaxation of a slab in our DFT code, 3 runs (84 to 264 atoms): 128 to 2,204 s each on 16 vCPUs (AMD EPYC, Intel Xeon).", "r²SCAN+rVV10 single point of a slab in our DFT code, 3 runs (84 to 264 atoms): 68 to 425 s each on 16 vCPUs (AMD EPYC)."]}